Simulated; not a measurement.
{"formula": "GdCmS3", "space_group": "Pnma", "property": "altermagnetism and spin splitting", "method": {"name": "r²SCAN", "program": "dft", "known_error": "Its classing of a given order agreed with a second analysis for all 137 antiferromagnets in our tests, so it is as sure as the calculated order and structure."}, "notes": ["The values leave out spin–orbit coupling.", "The remaining notes are on the crystal's structure and ground state.", "Nearly all the compounds of Cm from which the hull is built are copies of like elements' compounds, so a missing competing phase is likelier than usual.", "The gap in r²SCAN is typically 20 to 30% too narrow, by our tests.", "r²SCAN can choose the wrong magnetic order, or give one to a crystal that really has none."], "structure": {"cell": {"a": 7.397, "b": 3.973, "c": 15.368}, "sites": [["Gd", "4c", 0.2338, 0.25, 0.0431], ["Cm", "4c", 0.3573, 0.25, 0.7963], ["S", "4c", 0.1256, 0.25, 0.4339], ["S", "4c", 0.3503, 0.25, 0.2181], ["S", "4c", 0.4888, 0.25, 0.6073]], "relaxed_in": "r²SCAN", "starting_structure": "a guess, made by putting other elements into another crystal's structure, with its cell estimated from like compounds, by learned potentials and a fit to DFT's volumes"}, "values": {"is_altermagnet": false, "largest_spin_moment_within_a_sphere_μB": 6.97, "best_other_order_less_best_altermagnet_meV_per_magnetic_atom": -1.6}, "ground_state": {"method": "r²SCAN", "program": "dft", "energy_above_hull_meV_per_atom": 0, "magnetic_order": "antiferromagnetic"}, "notes_on_the_results": {"notes": ["In the calculated order, Cm spins are opposed in half of the Cm–Cm pairs at 3.97 Å and in all at 5.61 Å. In the calculated order, Gd spins are parallel out to 3.97 Å, and opposed in all of the Gd–Gd pairs at 4.20 Å and in all at 4.61 Å. The real crystal's pattern can be another.", "It isn't an altermagnet, since an inversion takes one spin's atoms to the other's, which makes the two spins' bands the same at every k-point. Of the orders that were searched, the best altermagnet lies 1.6 meV per Gd or Cm atom higher. That compares the best order of each sort on the structure and k-points of the search's rougher runs, and so leaves out what each gains by relaxing."]}}